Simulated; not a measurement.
{"property": "energy of slip along a plane", "host": "IrAl", "host_structure": "B2", "slip": "slip by 1/2[1 -1 1] on (1 1 0)", "series": ["The slip by 1/2[1 -1 1] on (1 1 0) in B2 crystals", "Slip in B2 IrAl"], "definition": "It's the generalised stacking-fault energy: the excess over the perfect crystal, for each unit of area, as the crystal above a plane slips on that below. Its highest value is the unstable fault energy, and isn't a dislocation's Peierls barrier. On the straight path the atoms and the cell relax only along the normal. No atom relaxes along the vector, and the plane keeps its smallest cell, so a lower route may exist.", "method": "r²SCAN, with plane waves and PAW, in a leaning periodic cell of 20 atoms with no vacuum, and one slip plane in its 21 Å. The learned potential PET-MAD mapped 99 shifts, up to 0.9 Å to either side of the straight path. It found no route over 4% lower, and r²SCAN's top fell by under 2% when it was shaken and freed sideways. The plane waves faded out smoothly about a cutoff of 570 eV, with Gaussian smearing of 0.2 eV, and energies are taken to zero width. It was relaxed on 11×8×2 (generalised) k-points, and its energy is on 19×13×2 (generalised). The DFT code's search for lower electronic states ran on each final structure, and included magnetic ones. PBEsol, RPBE and LDA repeated the highest points and the end as single points on r²SCAN's structures, at 330, 330 and 330 eV. The structures were scaled by 0.999 for PBEsol, 1.013 for RPBE and 0.992 for LDA, which brings the pure host to that functional's own volume. There is no spin–orbit coupling, and no vibration or temperature. Neighbours are listed out to 3.16 Å, or to 1.22 times the nearest one's distance if that is more.", "known_errors": "The energy of slip hasn't been checked against measurements. Cells half as long again moved six curves' tops by 0.3% on average. A search on a wider grid, with about four times the points, found no lower unbroken path for any of 20 curves drawn at random.", "geometry_r2SCAN": {"vector_in_the_printed_cells_ang": [-1.497, -2.117, 0.0], "its_length_ang": 2.593, "gap_between_the_atomic_planes_ang": 2.117}, "straight_path": {"highest_energy_mJ_per_m2": {"r2SCAN": 1445, "PBEsol": 1364, "RPBE": 1231, "LDA": 1401}, "agreement": "The methods agree on the sign. They span 214, or 16% of their mean size.", "its_share_of_the_vector": 1.0, "remark": "The energy rises to the end, so no barrier holds the fault there.", "steepest_slope_r2SCAN_GPa": 11.4, "curve_r2SCAN": {"share_of_the_vector": [0.1, 0.2, 0.3, 0.4, 0.5, 0.6, 0.7, 0.8, 0.9, 1.0], "energy_mJ_per_m2": [171, 463, 716, 919, 1049, 1133, 1220, 1324, 1411, 1445], "restoring_stress_GPa": [10.88, 11.02, 9.11, 6.62, 3.93, 3.05, 3.64, 3.79, 2.43, 0.0], "expansion_along_the_normal_ang": [0.04, 0.12, 0.19, 0.24, 0.28, 0.3, 0.31, 0.32, 0.33, 0.34], "shortest_distance_across_the_plane_ang": ["Ir–Al 2.55", "Ir–Al 2.56", "Ir–Al 2.60", "Al–Al 2.65", "Al–Al 2.63", "Al–Al 2.62", "Al–Al 2.64", "Al–Al 2.68", "Al–Al 2.74", "Al–Al 2.82"]}, "at_the_highest_point_r2SCAN": {"on_the_coarser_mesh_mJ_per_m2": 1487, "nearest_inequivalent_atoms": [{"element": "Al", "height_ang": -3.35, "neighbours_ang": "2 Ir at 2.523, 4 Ir at 2.594, 2 Ir at 2.637, 4 Al at 2.993, 2 Al at 3.015", "bader_charge_e": 2.33}, {"element": "Ir", "height_ang": -1.32, "neighbours_ang": "2 Al at 2.523, 4 Al at 2.594, 2 Ir at 2.961, 4 Ir at 2.992", "bader_charge_e": -2.26}, {"element": "Al", "height_ang": 1.15, "neighbours_ang": "4 Ir at 2.594, 2 Ir at 2.656, 2 Al at 2.820, 4 Al at 2.993", "bader_charge_e": 2.04}, {"element": "Ir", "height_ang": 1.24, "neighbours_ang": "2 Al at 2.523, 4 Al at 2.594, 2 Ir at 2.961, 4 Ir at 2.992", "bader_charge_e": -2.26}, {"element": "Al", "height_ang": 3.27, "neighbours_ang": "2 Ir at 2.523, 4 Ir at 2.594, 2 Ir at 2.637, 4 Al at 2.993, 2 Al at 3.015", "bader_charge_e": 2.33}, {"element": "Ir", "height_ang": 3.35, "neighbours_ang": "2 Al at 2.552, 4 Al at 2.594, 2 Al at 2.656, 2 Ir at 2.976, 4 Ir at 2.992", "bader_charge_e": -2.22}], "cell_ang": [[2.994, 0.0, 0.0], [0.0, 4.234, 0.0], [-1.497, -2.117, 21.509]], "atoms_ang": ["Ir 0.000 2.117 0.886", "Al 1.497 0.000 0.889", "Ir 0.000 0.000 2.994", "Al 1.497 2.117 3.012", "Ir 0.000 2.117 5.105", "Al 1.497 0.000 5.129", "Ir 0.000 0.000 7.196", "Al 1.497 2.117 7.276", "Ir 0.000 2.117 9.307", "Al 1.497 0.000 9.389", "Ir 1.497 2.117 11.862", "Al 0.000 0.000 11.779", "Ir 1.497 0.000 13.973", "Al 0.000 2.117 13.893", "Ir 1.497 2.117 16.064", "Al 0.000 0.000 16.040", "Ir 1.497 0.000 18.175", "Al 0.000 2.117 18.156", "Ir 1.497 2.117 20.283", "Al 0.000 0.000 20.280"]}}, "energy_at_the_straight_path's_end_mJ_per_m2": {"r2SCAN": 1445, "PBEsol": 1364, "RPBE": 1231, "LDA": 1401}, "perfect_crystal_r2SCAN": {"space_group": "Pm-3m (221)", "unstrained_cell_to_which_the_indices_refer": {"a_ang": 2.994, "b_ang": 2.994, "c_ang": 2.994, "alpha": 90.0, "beta": 90.0, "gamma": 90.0}, "bulk_modulus_at_fixed_shape_and_sites_GPa": 250, "atoms": [{"element": "Ir", "neighbours_ang": "8 Al at 2.593, 6 Ir at 2.994", "bader_charge_e": -2.33}, {"element": "Al", "neighbours_ang": "8 Ir at 2.593, 6 Al at 2.994", "bader_charge_e": 2.33}]}, "run_times": ["r²SCAN relaxation of the perfect crystal, in the DFT code (2 atoms): 17 s on 8 vCPUs (AMD EPYC).", "a search of paths of slip on the learned potential PET-MAD (12 atoms): 20 s on 16 vCPUs (Intel Xeon).", "r²SCAN single points of the perfect crystal, in the DFT code (20 atoms): 90 s on 8 vCPUs (AMD EPYC).", "r²SCAN relaxations and single points along a slip, in the DFT code, 2 runs (20 atoms): 205 to 1,534 s each on 16 vCPUs (AMD EPYC).", "PBEsol search for the perfect crystal's volume, in the DFT code (2 atoms): 5 s on 8 vCPUs (AMD EPYC).", "PBEsol single points on r²SCAN's structures, in the DFT code (20 atoms): 65 s on 16 vCPUs (AMD EPYC).", "RPBE search for the perfect crystal's volume, in the DFT code (2 atoms): 6 s on 8 vCPUs (AMD EPYC).", "RPBE single points on r²SCAN's structures, in the DFT code (20 atoms): 68 s on 16 vCPUs (AMD EPYC).", "LDA search for the perfect crystal's volume, in the DFT code (2 atoms): 5 s on 8 vCPUs (AMD EPYC).", "LDA single points on r²SCAN's structures, in the DFT code (20 atoms): 78 s on 16 vCPUs (AMD EPYC)."]}